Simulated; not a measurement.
{"property": "how strain changes a point defect's energies", "host": "zinc-blende AlAs", "formula": "AlAs", "defect": "a vacancy of Al paired with a vacancy of As", "symbol": "v_Al–v_As", "method": "Plane-wave PAW DFT, in a supercell of 256 sites with one k-point away from Γ, Gaussian smearing of 0.01 eV and no symmetry, at 0 K and without vibrations, dispersion or spin–orbit coupling. Each charge starts from its own lowest site, structure and spin, which a search of many sites, rebonded shapes and random moves had found in r²SCAN and HSE06, without strain and with an older build. Other low shapes or spins were tried again here, and any that came lower was taken. HSE06 relaxed the atoms to 0.005 eV/Å without strain, and to 0.01 at each strain of the series. DD-r²SCAN and r²SCAN each moved the atoms again, without strain. Each method has its own lattice and elastic constants, and its cutoff's middle is 390 eV in HSE06, 450 eV in DD-r²SCAN and 450 eV in r²SCAN. DD-r²SCAN is a dielectric-dependent global hybrid on r²SCAN, whose 12.1% of exact exchange is the inverse of r²SCAN's optical permittivity. G₀W₀ gives only the slope of the host's gap, on r²SCAN's orbitals and lattice and among 6×6×6 k-points. Each relaxed cell was searched for lower electronic states, with an open shell's net spin held. A strained one starts from the unstrained structure and magnetic order, so another form may come lower under strain. Dipoles come from the stress less the perfect supercell's, averaged over the defect's own symmetry. Charged formation energies have Kumagai and Oba's correction, with r²SCAN's static permittivity and its slope in the strain. Their dipoles take the band edge's own slope, in place of the program's estimated offset.", "known_error": "Against measurements, and as a share of their mean size, HSE06 missed the volumes of 12 dopants in Si, Ge, GaAs and diamond by 20% on average, the pressure shifts of 16 levels in Si, Ge, GaAs and InP by 19%, and the traceless dipoles of 6 defects in Si and diamond by 26%, with every clear sign right. Most of those levels' shifts are largely the band's own. No other host was checked, and so no oxide or nitride.", "definitions": "Strain and stress are positive in tension. The conventional cell's a lies along x and its b in the plane of x and y, and tensors are listed as xx, yy, zz, yz, xz and xy. The elastic dipole is minus the formation energy's slope in the strain, with the atoms' chemical potentials fixed. The relaxation volume is that energy's slope in the pressure, where 1 Å³ is 6.24 meV/GPa. It's the crystal's change of volume at a fixed number of sites. An atom's listed neighbours are only its nearest, and may leave out bonds that are over about a tenth longer. So these volumes and the series leave out the new site that a vacancy's atom may take elsewhere, which its formation volume and enthalpy would include. A charged defect's values depend on where its electrons go, and have the Fermi level tied to the valence band's top unless they name the conduction band. Where a strain splits either edge, dipoles and slopes take its mean, while the series takes the highest valence state and the lowest conduction one. Under biaxial strain the crystal is a film on the named plane with a free face, and under uniaxial stress a bar along the named direction with free sides, both by linear elasticity. Slopes are for the printed orientation under each equivalent plane or direction. The series takes at each sign the one that lowers the energy most, as if the defect could turn. Each charge is oriented and turned by itself, so the difference of two charges' printed slopes needn't be a level's.", "notes": ["By the search it can also take the charge +2, at which it wasn't strained.", "At a biaxial strain of -2% in HSE06, the charge +1 may have changed its form, as an atom moved 0.35 Å and its spin moved.", "At a biaxial strain of -2% in HSE06, the charge -2 may have changed its form, as an atom moved 0.54 Å.", "At a biaxial strain of -1% in HSE06, the charge -2 may have changed its form, as an atom moved 0.47 Å.", "At a uniaxial strain of -1% in HSE06, the charge -2 may have changed its form, as an atom moved 0.50 Å."], "host_crystal": {"space_group": "F-43m", "a_b_c_Å": {"HSE06": [5.683, 5.683, 5.683], "DD-r²SCAN": [5.668, 5.668, 5.668], "r²SCAN": [5.679, 5.679, 5.679]}, "volume_per_atom_Å3": {"HSE06": 22.94, "DD-r²SCAN": 22.76, "r²SCAN": 22.89}, "bulk_modulus_GPa": {"HSE06": 76, "DD-r²SCAN": 78, "r²SCAN": 76}, "elastic_constants_in_HSE06_GPa": {"C11": 116, "C12": 55, "C44": 57}, "band_gap_eV": {"HSE06": 2.09, "DD-r²SCAN": 2.34, "r²SCAN": 1.81}, "gap_under_pressure_meV_per_GPa": {"HSE06": -21.4, "DD-r²SCAN": -18.2, "r²SCAN": -19.6, "G₀W₀": -13.2}, "dipole_to_add_per_unit_charge_for_the_conduction_band_in_HSE06_eV": [-1.6, -1.6, -1.6, 0.0, 0.0, 0.0]}, "states": [{"charge": 1, "net_spin_μB": 1, "structure_in_HSE06": {"point_group_within_0.04_Å": "m", "in_words": "A site of As, which in the perfect crystal has 4 neighbours at a mean 2.46 Å, is empty, with 3 Al at 3.04 to 3.05 Å from its middle. A site of Al, which in the perfect crystal has 4 neighbours at a mean 2.46 Å, is empty, with 2 As at 2.19 Å and 1 As at 2.52 Å from its middle. The host's other largest moves are Al by 0.59 Å, Al by 0.59 Å and Al by 0.58 Å. The largest moments, in μB, are 0.57 on As.", "nearest_atoms_Å": ["As -1.93 0.56 2.01", "As -1.93 -2.01 -0.56", "As 0.72 -2.18 2.18", "Al -1.07 2.45 -2.45", "Al 2.43 -1.08 -2.48", "Al 2.43 2.48 1.08"]}, "elastic_dipole_eV": {"HSE06": [-0.2, 2.4, 2.4, 2.2, -0.6, 0.6], "DD-r²SCAN": [-0.2, 2.5, 2.5, 2.3, -0.6, 0.6], "r²SCAN": [-0.5, 2.3, 2.3, 2.3, -0.7, 0.7]}, "relaxation_volume_Å3": {"HSE06": 3.2, "DD-r²SCAN": 3.4, "r²SCAN": 2.9}, "relaxation_volume_with_the_Fermi_level_at_the_conduction_band_Å3": {"HSE06": -0.2, "DD-r²SCAN": 0.5, "r²SCAN": -0.3}, "slopes_of_the_formation_energy": {"meV_per_%_of_biaxial_strain": {"(0 0 1), (0 1 0)": {"HSE06": 1, "DD-r²SCAN": 0, "r²SCAN": 4}, "(1 0 0)": {"HSE06": -49, "DD-r²SCAN": -53, "r²SCAN": -50}}, "meV_per_%_of_strain_under_uniaxial_stress": {"[1 1 0], [1 0 -1]": {"HSE06": -6, "DD-r²SCAN": -6, "r²SCAN": -5}, "[1 -1 0], [1 0 1]": {"HSE06": 7, "DD-r²SCAN": 6, "r²SCAN": 9}, "[0 1 1]": {"HSE06": -46, "DD-r²SCAN": -49, "r²SCAN": -48}, "[0 1 -1]": {"HSE06": -2, "DD-r²SCAN": -3, "r²SCAN": -2}}}}, {"charge": 0, "net_spin_μB": 0, "structure_in_HSE06": {"point_group_within_0.04_Å": "3m", "in_words": "A site of Al, which in the perfect crystal has 4 neighbours at a mean 2.46 Å, is empty, with 3 As at 2.20 Å from its middle. A site of As, which in the perfect crystal has 4 neighbours at a mean 2.46 Å, is empty, with 3 Al at 3.04 Å from its middle. The host's other largest moves are Al by 0.58 Å, Al by 0.58 Å and Al by 0.58 Å.", "nearest_atoms_Å": ["As -1.97 -0.58 -1.97", "As 0.58 1.97 -1.97", "As -1.97 1.97 0.58", "Al -1.09 -2.44 2.44", "Al 2.44 1.09 2.44", "Al 2.44 -2.44 -1.09"]}, "elastic_dipole_eV": {"HSE06": [-0.1, -0.1, -0.1, 1.5, -1.5, 1.5], "DD-r²SCAN": [0.2, 0.2, 0.2, 1.7, -1.7, 1.7], "r²SCAN": [0.1, 0.1, 0.1, 1.6, -1.6, 1.6]}, "relaxation_volume_Å3": {"HSE06": -0.2, "DD-r²SCAN": 0.4, "r²SCAN": 0.2}, "slopes_of_the_formation_energy": {"meV_per_%_of_biaxial_strain": {"(0 0 1), (0 1 0), (1 0 0)": {"HSE06": 1, "DD-r²SCAN": -2, "r²SCAN": -1}}, "meV_per_%_of_strain_under_uniaxial_stress": {"[1 1 0], [1 0 -1], [0 1 1]": {"HSE06": -15, "DD-r²SCAN": -18, "r²SCAN": -17}, "[1 -1 0], [0 1 -1], [1 0 1]": {"HSE06": 16, "DD-r²SCAN": 16, "r²SCAN": 16}}}}, {"charge": -2, "net_spin_μB": 0, "structure_in_HSE06": {"point_group_within_0.04_Å": "3m", "in_words": "A site of Al, which in the perfect crystal has 4 neighbours at a mean 2.46 Å, is empty, with 3 As at 2.21 Å from its middle. A site of As, which in the perfect crystal has 4 neighbours at a mean 2.46 Å, is empty, with 3 Al at 2.17 to 2.18 Å from its middle. The host's other largest moves are Al by 0.30 Å.", "nearest_atoms_Å": ["Al 1.99 -0.48 -1.99", "Al -0.49 2.00 -2.00", "Al 2.00 2.00 0.49", "As -1.98 0.56 1.98", "As 0.56 -1.98 1.98", "As -1.98 -1.98 -0.56"]}, "elastic_dipole_eV": {"HSE06": [-12.8, -12.8, -12.8, -1.8, -1.8, 1.8], "DD-r²SCAN": [-12.3, -12.3, -12.3, -1.7, -1.7, 1.7], "r²SCAN": [-12.1, -12.1, -12.1, -1.7, -1.7, 1.7]}, "relaxation_volume_Å3": {"HSE06": -27.2, "DD-r²SCAN": -25.1, "r²SCAN": -25.6}, "relaxation_volume_with_the_Fermi_level_at_the_conduction_band_Å3": {"HSE06": -20.3, "DD-r²SCAN": -19.3, "r²SCAN": -19.3}, "slopes_of_the_formation_energy": {"meV_per_%_of_biaxial_strain": {"(0 0 1), (0 1 0), (1 0 0)": {"HSE06": 135, "DD-r²SCAN": 128, "r²SCAN": 127}}, "meV_per_%_of_strain_under_uniaxial_stress": {"[1 1 0], [1 0 -1], [0 1 -1]": {"HSE06": 47, "DD-r²SCAN": 46, "r²SCAN": 46}, "[1 -1 0], [0 1 1], [1 0 1]": {"HSE06": 85, "DD-r²SCAN": 81, "r²SCAN": 80}}}}], "levels": [{"transition": "(+1/0)", "above_the_valence_band_eV": {"HSE06": 0.57, "DD-r²SCAN": 0.69, "r²SCAN": 0.4}, "growth_of_its_distance_from_the_valence_band_meV_per_GPa": {"HSE06": -21, "DD-r²SCAN": -18, "r²SCAN": -16}, "growth_of_its_distance_from_the_conduction_band_meV_per_GPa": {"HSE06": 0, "DD-r²SCAN": 0, "r²SCAN": -3}}, {"transition": "(0/-2)", "above_the_valence_band_eV": {"HSE06": 1.19, "DD-r²SCAN": 1.24, "r²SCAN": 0.91}, "growth_of_its_distance_from_the_valence_band_meV_per_GPa": {"HSE06": -84, "DD-r²SCAN": -80, "r²SCAN": -81}, "growth_of_its_distance_from_the_conduction_band_meV_per_GPa": {"HSE06": 63, "DD-r²SCAN": 62, "r²SCAN": 61}}], "agreement_of_the_methods": "Each of the defect's volumes and slopes has 3 methods. Of the 14 that aren't close to zero, they agree on every sign, and their range is a median 6% of the largest size. They agree on the order of the charges' volumes.", "series_in_HSE06": {"hydrostatic_pressure": {"volume_change_%": [-1.5, 0.0, 1.5], "pressure_GPa": [1.17, 0.0, -1.1], "band_gap_eV": [2.066, 2.091, 2.114], "charge_+1": {"change_in_formation_energy_meV": [12, 0, -34], "the_same_at_the_conduction_band_meV": [-13, 0, -11], "mean_distance_from_an_empty_site_of_As_to_its_neighbours_Å": [3.016, 3.047, 3.077], "mean_distance_from_an_empty_site_of_Al_to_its_neighbours_Å": [2.246, 2.298, 2.349]}, "charge_0": {"change_in_formation_energy_meV": [-12, 0, -10], "mean_distance_from_an_empty_site_of_Al_to_its_neighbours_Å": [2.166, 2.202, 2.242], "mean_distance_from_an_empty_site_of_As_to_its_neighbours_Å": [3.008, 3.041, 3.07]}, "charge_-2": {"change_in_formation_energy_meV": [-214, 0, 176], "mean_distance_from_an_empty_site_of_Al_to_its_neighbours_Å": [2.165, 2.205, 2.245], "mean_distance_from_an_empty_site_of_As_to_its_neighbours_Å": [2.129, 2.176, 2.221]}, "(+1/0)_above_the_valence_band_eV": [0.542, 0.566, 0.591], "(0/-2)_above_the_valence_band_eV": [1.089, 1.189, 1.282]}, "biaxial_strain_on_(0 0 1)_unless_another_is_named": {"strain_%": [-2.0, -1.0, 0.0, 1.0, 2.0], "stress_GPa": [-2.53, -1.23, 0.0, 1.15, 2.24], "volume_change_per_unit_strain": 1.05, "band_gap_eV": [1.918, 2.006, 2.091, 1.98, 1.877], "rise_of_the_valence_top_beyond_its_mean_slope_meV": [76, 36, 0, 65, 129], "what_spin–orbit_coupling_would_add_to_that_rise_meV": [1, 0, 0, -27, -43], "charge_+1": {"plane": ["(0 0 1)", "(0 0 1)", null, "(1 0 0)", "(1 0 0)"], "change_in_formation_energy_meV": [-61, 7, 0, 0, -30], "the_same_at_the_conduction_band_meV": [-234, -78, 0, -111, -244], "mean_distance_from_an_empty_site_of_As_to_its_neighbours_Å": [3.002, 3.025, 3.047, 3.067, 3.087], "mean_distance_from_an_empty_site_of_Al_to_its_neighbours_Å": [2.174, 2.249, 2.298, 2.327, 2.364]}, "charge_0": {"change_in_formation_energy_meV": [-77, -19, 0, -17, -67], "mean_distance_from_an_empty_site_of_Al_to_its_neighbours_Å": [2.149, 2.177, 2.202, 2.232, 2.263], "mean_distance_from_an_empty_site_of_As_to_its_neighbours_Å": [2.996, 3.018, 3.041, 3.061, 3.083]}, "charge_-2": {"change_in_formation_energy_meV": [-549, -236, 0, -16, -66], "mean_distance_from_an_empty_site_of_Al_to_its_neighbours_Å": [2.154, 2.179, 2.205, 2.233, 2.263], "mean_distance_from_an_empty_site_of_As_to_its_neighbours_Å": [2.231, 2.224, 2.176, 2.21, 2.245]}, "(+1/0)_above_the_valence_band_eV": [0.549, 0.54, 0.566, 0.549, 0.529], "(0/-2)_above_the_valence_band_eV": [0.954, 1.081, 1.189, 1.19, 1.19]}, "uniaxial_stress_along_[1 1 0]_unless_another_is_named": {"strain_%": [-1.0, 0.0, 1.0], "stress_GPa": [-1.19, 0.0, 1.14], "volume_change_per_unit_strain": 0.51, "band_gap_eV": [2.005, 2.091, 2.03], "rise_of_the_valence_top_beyond_its_mean_slope_meV": [62, 0, 31], "what_spin–orbit_coupling_would_add_to_that_rise_meV": [-25, 0, -3], "charge_+1": {"direction": ["[1 -1 0]", null, "[0 1 1]"], "change_in_formation_energy_meV": [38, 0, -23], "the_same_at_the_conduction_band_meV": [-48, 0, -84], "mean_distance_from_an_empty_site_of_As_to_its_neighbours_Å": [3.033, 3.047, 3.061], "mean_distance_from_an_empty_site_of_Al_to_its_neighbours_Å": [2.263, 2.298, 2.315]}, "charge_0": {"direction": ["[1 -1 0]", null, "[1 1 0]"], "change_in_formation_energy_meV": [-24, 0, -24], "mean_distance_from_an_empty_site_of_Al_to_its_neighbours_Å": [2.192, 2.202, 2.221], "mean_distance_from_an_empty_site_of_As_to_its_neighbours_Å": [3.033, 3.041, 3.054]}, "charge_-2": {"direction": ["[1 -1 0]", null, "[1 1 0]"], "change_in_formation_energy_meV": [-228, 0, -22], "mean_distance_from_an_empty_site_of_Al_to_its_neighbours_Å": [2.192, 2.205, 2.216], "mean_distance_from_an_empty_site_of_As_to_its_neighbours_Å": [2.241, 2.176, 2.188]}, "(+1/0)_above_the_valence_band_eV": [0.505, 0.566, 0.565], "(0/-2)_above_the_valence_band_eV": [1.087, 1.189, 1.191]}}, "run_times": ["r²SCAN relaxation and search for lower states of the perfect supercell, in the DFT code (256 atoms): 180 s on 32 vCPUs (AMD EPYC).", "r²SCAN relaxation, in the DFT code, 6 runs (254 atoms): 149 to 483 s each on 16 vCPUs (AMD EPYC).", "HSE06 relaxation and search for lower states of the perfect supercell, in the DFT code (256 atoms): 62 s on one H200.", "HSE06 relaxation and search for lower states, in the DFT code, 3 runs (254 atoms): 64 to 72 s each on one H200.", "HSE06 relaxations and searches for lower states under strain of the perfect supercell, in the DFT code, 3 runs (256 atoms): 112 to 215 s each on one H200.", "HSE06 relaxations and searches for lower states under strain of the perfect supercell, in the DFT code, 3 runs (256 atoms): 128 to 234 s each on one H100.", "HSE06 relaxations and searches for lower states under strain, in the DFT code, 3 runs (254 atoms): 466 to 499 s each on one H200.", "DD-r²SCAN relaxation and search for lower states of the perfect supercell, in the DFT code (256 atoms): 93 s on one H100.", "DD-r²SCAN relaxation and search for lower states, in the DFT code, 3 runs (254 atoms): 80 to 92 s each on one H200.", "r²SCAN relaxation and search for lower states, in the DFT code, 3 runs (254 atoms): 272 to 466 s each on 32 vCPUs (AMD EPYC)."]}